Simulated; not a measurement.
{"series": "Thermal ALD on RhAl(110) with AlH3(N(CH3)3)", "what_changes": "the metal's precursor", "about": "These values are gathered from the members' own records, and the series may have further members that aren't given here. A pair of members is compared in the methods that have both. The methods disagree on it if two put it in opposite orders, each by more than any stated margin, and it's otherwise too close to tell if one is within that margin. Signs are counted likewise. A percentage is null where the mean size is within the margin. Agreement between methods doesn't show that they're right.", "quantities": [{"quantity": "the lowest temperature at which the film grows, limited or not, in K", "methods_and_checks": ["Our own mean-field simulations of thermal ALD on one face of the film, every 25 °C from 50 to 650 °C, with rate constants from plane-wave DFT: rev-vdW-DF2's structures and vibrations, and each functional's single points. Doses are 10 Pa of the precursor for 2 s and 100 Pa of each co-reactant for 10 s. optB88-vdW is close kin to rev-vdW-DF2, and RPBE has no dispersion, which can give a molecule a false barrier to landing. The model has only the film's own surface and buries free carbon only where a quantity says so, so it can miss the decomposition that ends a real window. It assumes that by-products never return, so that an uphill cycle can run, that a dose of Si or B limits itself, and that just one layer of a compound film can react in a cycle, and mixes freely. It also assumes that H and a co-reactant's own species don't crowd the precursor's, though in DFT's layers they do. Many windows rest on that, so a note gives rev-vdW-DF2's value with shared crowding where it differs. Each cycle has its own list of steps, whose choice can change a carbon-bearing precursor's growth hundreds of times, and decide whether there is any. A full layer can jam, since a step's products need their whole size in it, which can give a false lack of growth. Growth can be very sensitive to those sizes: making one residue 7% smaller cut one cycle's a hundredfold, and giving fragments that differ only in H their own sizes, in place of one, moved some onsets by over 200 K, in several functionals alike. Growth counts as the film's where it's near its composition, the precursor doesn't go on depositing with its residues, and no one foreign solid stays favoured, with over one atom a nm² of its foreign elements on the face, through all the doses (in unlimited growth, the precursor's) of the last cycle, or of most of the last ones where they swing. One usually is after some dose, so a real film may be impure. Growth doesn't count as self-limited where a longer dose of the precursor, or of a co-reactant with Al or Zn, was found to raise the deposit steeply, to several layers. All four functionals put every checked deposition from a halide, a carbonyl or RuO4 too far uphill, by about half of its enthalpy's mean size, so a lack of growth, or etching, may be false even where they agree. This model missed our pass mark against published processes (70% of each outcome right, and temperatures within 50 K, better than guessing their median and 75% in order). So did an earlier version, whose cases guided its changes. It ran at its own doses, on flat faces, and is fitted to no case, but wasn't built blind to any. Growth counted, self-limited or not, at any temperature that the paper tried, unless one foreign solid stayed favoured. The figures are rev-vdW-DF2's. Its new cases are too few for a pass. Of 6 processes that grew the metal, it grew it in 3, but all of those are just old cases with one more dose. In 6 that grew an oxide or a nitride, it grew no metal, but nothing else either. For 7 precursors, its temperatures of decomposition were a mean 219 K from the published ones (42% of the absolute temperature; +162 K with its sign), or 120 K (23%; +40 K) if their carbon can become graphite, against 85 K for guessing their median. Many of the published ones are only upper bounds, and one is disputed. On the old cases, which are no test of the changes, it grew the metal in 19 of the 24 that did (RPBE in 4, and rev-vdW-DF2 in 2 if every adsorbate crowds every other), and wrongly in 3 of the 11 that didn't. It was off by 78 K (16%; +58 K) in 18 lowest reported temperatures of growth, against 47 K for guessing, and by 267 K (50%; +255 K) in 8 of decomposition, or 126 K (24%; +37 K) with graphite, against 86 K. Temperatures outside 50 to 650 °C count as those ends, and without graphite 9 of the 15 precursors didn't decompose below 650 °C. Most of the processes that grew the metal burn the ligands of Ru, Rh or Ir, and none confirms the model's growth from a chloride, or of a silicide or an aluminide. The model also missed our pass mark on published processes for Co, Cu, Ni, Pt, W and four nitrides, with no silicide or aluminide among them. They were listed beforehand, but the model was then changed after runs on closely related cycles, and a few weren't calculated. In rev-vdW-DF2 it grew the metal in 13 of 15 that did (7 if every adsorbate crowds every other, and 4 in RPBE), though two of those were only a Cu precursor's own decomposition. The count stayed at 13 until more of nitrogen's steps were added, which made it 14, but that came after these results had been seen, so the gain is no test. It grew the metal in just 2 of 12 more that had been set aside as poorer tests. It grew a conducting nitride in 2 of 10 that did, and only from 450 °C. Of 28 that gave an oxide, another nitride or nothing, it wrongly grew the conductor in 11 (4 with that crowding), and nothing in 14. With O₂ or O₃ as the only co-reactant, all 12 processes of Co, Cu, Ni and W really gave oxides, but it gave the metal in 7. It was off by a mean 122 K (23% of the absolute temperature; +89 K with its sign) in 11 lowest reported temperatures of growth, most of all on the nitrides, against 79 K for guessing their median. In 11 temperatures of decomposition, many only bounds and none on Cu or Ni, it was off by 264 K (51%; +264 K), or 135 K (26%; +84 K) with graphite, against 66 K. Those figures count as 650 °C the 2 that didn't grow below that, and the 7 that didn't decompose (1 with graphite)."], "members": [{"member": "Rh(C2H4)2Cp", "note": "None up to 923 K in rev-vdW-DF2, r²SCAN+rVV10, optB88-vdW and RPBE. The precursor's carbon has no sink in the model's main runs, so any that stays shuts the face, and limits the growth by assumption. A lack of deposition by the precursor alone, or a window's upper end, is therefore no sign that it's stable. In the other limit, if its carbon can also become graphite with no barrier, which may be too easy, the precursor alone first goes on depositing at 425 °C in rev-vdW-DF2. Only bare C atoms and chains become graphite, so any other fragments can jam the face, and delay that by over 100 K."}, {"member": "Rh(CH2CHCH2)(CO)2", "note": "None up to 923 K in r²SCAN+rVV10, optB88-vdW and RPBE. Perhaps lower in rev-vdW-DF2. With shared crowding, none. The cycles already deposit from 323 K in optB88-vdW (solid C), and only the favouring of that solid keeps this from counting. How much of it would form wasn't calculated. The precursor's carbon has no sink in the model's main runs, so any that stays shuts the face, and limits the growth by assumption. A lack of deposition by the precursor alone, or a window's upper end, is therefore no sign that it's stable. In the other limit, if its carbon can also become graphite with no barrier, which may be too easy, the precursor alone first goes on depositing at 375 °C in rev-vdW-DF2. Only bare C atoms and chains become graphite, so any other fragments can jam the face, and delay that by over 100 K. At 225 °C in r²SCAN+rVV10 the cycles don't settle, but swing, and their mean is given. Such swings need the model's uniform layer, and may not be real. In rev-vdW-DF2 at 175 to 400 °C a dose converts or removes nearly all of the main solid in the one layer within reach, so with a deeper reach it might go on.", "rev-vdW-DF2": 323.0}, {"member": "Rh(CH2CHCH2)3", "note": "None up to 923 K in rev-vdW-DF2, r²SCAN+rVV10, optB88-vdW and RPBE. The precursor's carbon has no sink in the model's main runs, so any that stays shuts the face, and limits the growth by assumption. A lack of deposition by the precursor alone, or a window's upper end, is therefore no sign that it's stable. In the other limit, if its carbon can also become graphite with no barrier, which may be too easy, the precursor alone first goes on depositing at 325 °C in rev-vdW-DF2. Only bare C atoms and chains become graphite, so any other fragments can jam the face, and delay that by over 100 K."}, {"member": "Rh(Me-amd)(CO)2", "note": "None up to 923 K in rev-vdW-DF2, r²SCAN+rVV10, optB88-vdW and RPBE. The cycles already deposit from 598 K in r²SCAN+rVV10 (solid C), and only the favouring of that solid keeps this from counting. How much of it would form wasn't calculated. Any metal from the precursor by itself grows at this compound face's rates, though it would soon cover the face, so such growth may be false. As the precursor lands, a ligand already lets go of much of its hold on the metal, so its binding includes that, and its first barriers aren't those of the whole molecule. Whether a search finds such a form is partly chance, and can make similar precursors' binding differ by over 2 eV. The precursor's carbon has no sink in the model's main runs, so any that stays shuts the face, and limits the growth by assumption. A lack of deposition by the precursor alone, or a window's upper end, is therefore no sign that it's stable. In the other limit, if its carbon can also become graphite with no barrier, which may be too easy, the precursor alone first goes on depositing at 100 °C in rev-vdW-DF2. Only bare C atoms and chains become graphite, so any other fragments can jam the face, and delay that by over 100 K."}, {"member": "Rh(acac)(CO)2", "note": "None up to 923 K in rev-vdW-DF2, r²SCAN+rVV10, optB88-vdW and RPBE. The precursor's carbon has no sink in the model's main runs, so any that stays shuts the face, and limits the growth by assumption. A lack of deposition by the precursor alone, or a window's upper end, is therefore no sign that it's stable. In the other limit, if its carbon can also become graphite with no barrier, which may be too easy, the precursor alone still stops up to 650 °C in rev-vdW-DF2. Other residues, or fragments that don't reach bare C, can still shut the face, so that is no sign of stability either. In rev-vdW-DF2 at 325 and 400 °C a dose converts or removes nearly all of the main solid in the one layer within reach, so with a deeper reach it might go on. Near or below the simulated amounts of O*, DFT's layers rebuild the face or react, so their saturation is unsure, and a real face may go on reacting."}, {"member": "Rh(acac)3", "note": "None up to 923 K in rev-vdW-DF2, r²SCAN+rVV10, optB88-vdW and RPBE. The precursor's carbon has no sink in the model's main runs, so any that stays shuts the face, and limits the growth by assumption. A lack of deposition by the precursor alone, or a window's upper end, is therefore no sign that it's stable. In the other limit, if its carbon can also become graphite with no barrier, which may be too easy, the precursor alone still stops up to 650 °C in rev-vdW-DF2. Other residues, or fragments that don't reach bare C, can still shut the face, so that is no sign of stability either."}, {"member": "RhCl3", "note": "None up to 923 K in rev-vdW-DF2 and optB88-vdW. The cycles already deposit from 323 K in rev-vdW-DF2 (solid AlCl3), 323 K in optB88-vdW (solid AlCl3) and 323 K in RPBE (solid AlCl3), and only the favouring of that solid keeps this from counting. How much of it would form wasn't calculated. Any metal from the precursor by itself grows at this compound face's rates, though it would soon cover the face, so such growth may be false. AlCl or AlCl3 leaves as fast as its vapour pressure in the model allows at 175 °C in rev-vdW-DF2; 50 to 75 and 150 to 175 °C in optB88-vdW. That rate is an upper bound, and the pressure can be several powers of ten off, so any etching, onset or end of growth there is unsure. In rev-vdW-DF2, if it is as volatile as RhI3, RhCl3's dose is over 10,000 times its vapour pressure at 50 to 575 °C, so it would probably just condense there. The model doesn't let it, so any growth there may be false. At 75 to 100 °C in rev-vdW-DF2; 75 and 150 °C in optB88-vdW; 75 °C in RPBE the cycles don't settle, but swing, and their mean is given. Such swings need the model's uniform layer, and may not be real. In rev-vdW-DF2 at 100 to 125 and 250 °C a dose converts or removes nearly all of the main solid in the one layer within reach, so with a deeper reach it might go on. Near or below the simulated amounts of Cl*, DFT's layers rebuild the face or react, so their saturation is unsure, and a real face may go on reacting.", "r²SCAN+rVV10": 398.0, "RPBE": 348.0}, {"member": "RhCp(CO)2", "note": "None up to 923 K in r²SCAN+rVV10, optB88-vdW and RPBE. Perhaps lower in rev-vdW-DF2. With shared crowding, none. The cycles already deposit from 398 K in r²SCAN+rVV10 (solid Al2O3) and 323 K in optB88-vdW (solid Al2O3), and only the favouring of that solid keeps this from counting. How much of it would form wasn't calculated. The precursor's carbon has no sink in the model's main runs, so any that stays shuts the face, and limits the growth by assumption. A lack of deposition by the precursor alone, or a window's upper end, is therefore no sign that it's stable. In the other limit, if its carbon can also become graphite with no barrier, which may be too easy, the precursor alone first goes on depositing at 475 °C in rev-vdW-DF2. Only bare C atoms and chains become graphite, so any other fragments can jam the face, and delay that by over 100 K. In rev-vdW-DF2 at 125 to 400 °C a dose converts or removes nearly all of the main solid in the one layer within reach, so with a deeper reach it might go on.", "rev-vdW-DF2": 323.0}, {"member": "RhF6", "note": "None up to 923 K in rev-vdW-DF2, r²SCAN+rVV10, optB88-vdW and RPBE. No calculated solid limits how fast AlHF2 can leave, so that volatility is assumed. AlF or AlF3 or RhF5 leaves as fast as its vapour pressure in the model allows at 275 and 375 to 500 °C in rev-vdW-DF2; 500 to 650 °C in r²SCAN+rVV10; 125, 250 and 400 to 550 °C in optB88-vdW; 150 to 225 °C in RPBE. That rate is an upper bound, and the pressure can be several powers of ten off, so any etching, onset or end of growth there is unsure. At 175 °C in RPBE the cycles don't settle, but swing, and their mean is given. Such swings need the model's uniform layer, and may not be real. In rev-vdW-DF2 at 375 to 400 °C a dose converts or removes nearly all of the main solid in the one layer within reach, so with a deeper reach it might go on. Near or below the simulated amounts of AlF* and F*, DFT's layers rebuild the face or react, so their saturation is unsure, and a real face may go on reacting."}, {"member": "RhH(PF3)4", "note": "None up to 923 K in rev-vdW-DF2, r²SCAN+rVV10, optB88-vdW and RPBE. Any metal from the precursor by itself grows at this compound face's rates, though it would soon cover the face, so such growth may be false. AlF or AlF3 leaves as fast as its vapour pressure in the model allows at 275 and 375 °C in rev-vdW-DF2; 425 °C in optB88-vdW. That rate is an upper bound, and the pressure can be several powers of ten off, so any etching, onset or end of growth there is unsure. Near or below the simulated amounts of AlF*, DFT's layers rebuild the face or react, so their saturation is unsure, and a real face may go on reacting."}, {"member": "[RhCl(CO)2]2", "note": "None up to 923 K in optB88-vdW. With shared crowding, none. The cycles already deposit from 323 K in rev-vdW-DF2 (solid AlCl3), 323 K in optB88-vdW (solid AlCl3) and 323 K in RPBE (solid AlCl3), and only the favouring of that solid keeps this from counting. How much of it would form wasn't calculated. Any metal from the precursor by itself grows at this compound face's rates, though it would soon cover the face, so such growth may be false. The precursor's carbon has no sink in the model's main runs, so any that stays shuts the face, and limits the growth by assumption. A lack of deposition by the precursor alone, or a window's upper end, is therefore no sign that it's stable. In the other limit, if its carbon can also become graphite with no barrier, which may be too easy, the precursor alone first goes on depositing at 250 °C in rev-vdW-DF2. Only bare C atoms and chains become graphite, so any other fragments can jam the face, and delay that by over 100 K. AlCl3 or RhCl3 (which is assumed to be as volatile as RhI3) leaves as fast as its vapour pressure in the model allows at 475 to 575 °C in rev-vdW-DF2; 550 to 650 °C in r²SCAN+rVV10; 50 and 525 to 600 °C in optB88-vdW. That rate is an upper bound, and the pressure can be several powers of ten off, so any etching, onset or end of growth there is unsure. At 50 °C in rev-vdW-DF2; 100 to 175 °C in r²SCAN+rVV10; 75 to 100 °C in optB88-vdW the cycles don't settle, but swing, and their mean is given. Such swings need the model's uniform layer, and may not be real. In rev-vdW-DF2 at 150 to 400 °C a dose converts or removes nearly all of the main solid in the one layer within reach, so with a deeper reach it might go on.", "rev-vdW-DF2": 348.0, "r²SCAN+rVV10": 398.0, "RPBE": 348.0}, {"member": "[RhCl(PF3)2]2", "note": "None up to 923 K in rev-vdW-DF2 and optB88-vdW. Perhaps lower in RPBE. The cycles already deposit from 323 K in rev-vdW-DF2 (solid AlF3) and 323 K in optB88-vdW (solid AlF3), and only the favouring of that solid keeps this from counting. How much of it would form wasn't calculated. Any metal from the precursor by itself grows at this compound face's rates, though it would soon cover the face, so such growth may be false. AlCl or AlF3 leaves as fast as its vapour pressure in the model allows at 400 °C in rev-vdW-DF2; 500 to 575 °C in r²SCAN+rVV10; 150 and 425 to 450 °C in optB88-vdW. That rate is an upper bound, and the pressure can be several powers of ten off, so any etching, onset or end of growth there is unsure. At 50 to 75 °C in rev-vdW-DF2; 125 to 175 °C in r²SCAN+rVV10; 50 and 100 to 125 °C in optB88-vdW; 75 °C in RPBE the cycles don't settle, but swing, and their mean is given. Such swings need the model's uniform layer, and may not be real. In rev-vdW-DF2 at 125 to 400 °C a dose converts or removes nearly all of the main solid in the one layer within reach, so with a deeper reach it might go on.", "r²SCAN+rVV10": 398.0, "RPBE": 323.0}]}, {"quantity": "the lowest temperature at which the precursor by itself goes on depositing its metal, or a carbide, nitride, oxide or phosphide of it, in K", "methods_and_checks": ["Our own mean-field simulations of thermal ALD on one face of the film, every 25 °C from 50 to 650 °C, with rate constants from plane-wave DFT: rev-vdW-DF2's structures and vibrations, and each functional's single points. Doses are 10 Pa of the precursor for 2 s and 100 Pa of each co-reactant for 10 s. optB88-vdW is close kin to rev-vdW-DF2, and RPBE has no dispersion, which can give a molecule a false barrier to landing. The model has only the film's own surface and buries free carbon only where a quantity says so, so it can miss the decomposition that ends a real window. It assumes that by-products never return, so that an uphill cycle can run, that a dose of Si or B limits itself, and that just one layer of a compound film can react in a cycle, and mixes freely. It also assumes that H and a co-reactant's own species don't crowd the precursor's, though in DFT's layers they do. Many windows rest on that, so a note gives rev-vdW-DF2's value with shared crowding where it differs. Each cycle has its own list of steps, whose choice can change a carbon-bearing precursor's growth hundreds of times, and decide whether there is any. A full layer can jam, since a step's products need their whole size in it, which can give a false lack of growth. Growth can be very sensitive to those sizes: making one residue 7% smaller cut one cycle's a hundredfold, and giving fragments that differ only in H their own sizes, in place of one, moved some onsets by over 200 K, in several functionals alike. Growth counts as the film's where it's near its composition, the precursor doesn't go on depositing with its residues, and no one foreign solid stays favoured, with over one atom a nm² of its foreign elements on the face, through all the doses (in unlimited growth, the precursor's) of the last cycle, or of most of the last ones where they swing. One usually is after some dose, so a real film may be impure. Growth doesn't count as self-limited where a longer dose of the precursor, or of a co-reactant with Al or Zn, was found to raise the deposit steeply, to several layers. All four functionals put every checked deposition from a halide, a carbonyl or RuO4 too far uphill, by about half of its enthalpy's mean size, so a lack of growth, or etching, may be false even where they agree. This model missed our pass mark against published processes (70% of each outcome right, and temperatures within 50 K, better than guessing their median and 75% in order). So did an earlier version, whose cases guided its changes. It ran at its own doses, on flat faces, and is fitted to no case, but wasn't built blind to any. Growth counted, self-limited or not, at any temperature that the paper tried, unless one foreign solid stayed favoured. The figures are rev-vdW-DF2's. Its new cases are too few for a pass. Of 6 processes that grew the metal, it grew it in 3, but all of those are just old cases with one more dose. In 6 that grew an oxide or a nitride, it grew no metal, but nothing else either. For 7 precursors, its temperatures of decomposition were a mean 219 K from the published ones (42% of the absolute temperature; +162 K with its sign), or 120 K (23%; +40 K) if their carbon can become graphite, against 85 K for guessing their median. Many of the published ones are only upper bounds, and one is disputed. On the old cases, which are no test of the changes, it grew the metal in 19 of the 24 that did (RPBE in 4, and rev-vdW-DF2 in 2 if every adsorbate crowds every other), and wrongly in 3 of the 11 that didn't. It was off by 78 K (16%; +58 K) in 18 lowest reported temperatures of growth, against 47 K for guessing, and by 267 K (50%; +255 K) in 8 of decomposition, or 126 K (24%; +37 K) with graphite, against 86 K. Temperatures outside 50 to 650 °C count as those ends, and without graphite 9 of the 15 precursors didn't decompose below 650 °C. Most of the processes that grew the metal burn the ligands of Ru, Rh or Ir, and none confirms the model's growth from a chloride, or of a silicide or an aluminide. The model also missed our pass mark on published processes for Co, Cu, Ni, Pt, W and four nitrides, with no silicide or aluminide among them. They were listed beforehand, but the model was then changed after runs on closely related cycles, and a few weren't calculated. In rev-vdW-DF2 it grew the metal in 13 of 15 that did (7 if every adsorbate crowds every other, and 4 in RPBE), though two of those were only a Cu precursor's own decomposition. The count stayed at 13 until more of nitrogen's steps were added, which made it 14, but that came after these results had been seen, so the gain is no test. It grew the metal in just 2 of 12 more that had been set aside as poorer tests. It grew a conducting nitride in 2 of 10 that did, and only from 450 °C. Of 28 that gave an oxide, another nitride or nothing, it wrongly grew the conductor in 11 (4 with that crowding), and nothing in 14. With O₂ or O₃ as the only co-reactant, all 12 processes of Co, Cu, Ni and W really gave oxides, but it gave the metal in 7. It was off by a mean 122 K (23% of the absolute temperature; +89 K with its sign) in 11 lowest reported temperatures of growth, most of all on the nitrides, against 79 K for guessing their median. In 11 temperatures of decomposition, many only bounds and none on Cu or Ni, it was off by 264 K (51%; +264 K), or 135 K (26%; +84 K) with graphite, against 66 K. Those figures count as 650 °C the 2 that didn't grow below that, and the 7 that didn't decompose (1 with graphite)."], "members": [{"member": "Rh(C2H4)2Cp", "note": "No temperature can be given in rev-vdW-DF2, r²SCAN+rVV10, optB88-vdW and RPBE. The precursor's carbon has no sink in the model's main runs, so any that stays shuts the face, and limits the growth by assumption. A lack of deposition by the precursor alone, or a window's upper end, is therefore no sign that it's stable. In the other limit, if its carbon can also become graphite with no barrier, which may be too easy, the precursor alone first goes on depositing at 425 °C in rev-vdW-DF2. Only bare C atoms and chains become graphite, so any other fragments can jam the face, and delay that by over 100 K."}, {"member": "Rh(CH2CHCH2)(CO)2", "note": "No temperature can be given in rev-vdW-DF2, r²SCAN+rVV10, optB88-vdW and RPBE. With shared crowding, 623 K. The precursor's carbon has no sink in the model's main runs, so any that stays shuts the face, and limits the growth by assumption. A lack of deposition by the precursor alone, or a window's upper end, is therefore no sign that it's stable. In the other limit, if its carbon can also become graphite with no barrier, which may be too easy, the precursor alone first goes on depositing at 375 °C in rev-vdW-DF2. Only bare C atoms and chains become graphite, so any other fragments can jam the face, and delay that by over 100 K."}, {"member": "Rh(CH2CHCH2)3", "note": "No temperature can be given in rev-vdW-DF2, r²SCAN+rVV10, optB88-vdW and RPBE. The precursor's carbon has no sink in the model's main runs, so any that stays shuts the face, and limits the growth by assumption. A lack of deposition by the precursor alone, or a window's upper end, is therefore no sign that it's stable. In the other limit, if its carbon can also become graphite with no barrier, which may be too easy, the precursor alone first goes on depositing at 325 °C in rev-vdW-DF2. Only bare C atoms and chains become graphite, so any other fragments can jam the face, and delay that by over 100 K."}, {"member": "Rh(Me-amd)(CO)2", "note": "Any metal from the precursor by itself grows at this compound face's rates, though it would soon cover the face, so such growth may be false. As the precursor lands, a ligand already lets go of much of its hold on the metal, so its binding includes that, and its first barriers aren't those of the whole molecule. Whether a search finds such a form is partly chance, and can make similar precursors' binding differ by over 2 eV. The precursor's carbon has no sink in the model's main runs, so any that stays shuts the face, and limits the growth by assumption. A lack of deposition by the precursor alone, or a window's upper end, is therefore no sign that it's stable. In the other limit, if its carbon can also become graphite with no barrier, which may be too easy, the precursor alone first goes on depositing at 100 °C in rev-vdW-DF2. Only bare C atoms and chains become graphite, so any other fragments can jam the face, and delay that by over 100 K.", "rev-vdW-DF2": 373.0, "r²SCAN+rVV10": 373.0, "optB88-vdW": 348.0, "RPBE": 348.0}, {"member": "Rh(acac)(CO)2", "note": "No temperature can be given in rev-vdW-DF2, r²SCAN+rVV10, optB88-vdW and RPBE. The precursor's carbon has no sink in the model's main runs, so any that stays shuts the face, and limits the growth by assumption. A lack of deposition by the precursor alone, or a window's upper end, is therefore no sign that it's stable. In the other limit, if its carbon can also become graphite with no barrier, which may be too easy, the precursor alone still stops up to 650 °C in rev-vdW-DF2. Other residues, or fragments that don't reach bare C, can still shut the face, so that is no sign of stability either. Near or below the simulated amounts of O*, DFT's layers rebuild the face or react, so their saturation is unsure, and a real face may go on reacting."}, {"member": "Rh(acac)3", "note": "No temperature can be given in rev-vdW-DF2, r²SCAN+rVV10, optB88-vdW and RPBE. The precursor's carbon has no sink in the model's main runs, so any that stays shuts the face, and limits the growth by assumption. A lack of deposition by the precursor alone, or a window's upper end, is therefore no sign that it's stable. In the other limit, if its carbon can also become graphite with no barrier, which may be too easy, the precursor alone still stops up to 650 °C in rev-vdW-DF2. Other residues, or fragments that don't reach bare C, can still shut the face, so that is no sign of stability either."}, {"member": "RhCl3", "note": "Any metal from the precursor by itself grows at this compound face's rates, though it would soon cover the face, so such growth may be false. In rev-vdW-DF2, if it is as volatile as RhI3, RhCl3's dose is over 10,000 times its vapour pressure at 50 to 575 °C, so it would probably just condense there. The model doesn't let it, so any growth there may be false. Near or below the simulated amounts of Cl*, DFT's layers rebuild the face or react, so their saturation is unsure, and a real face may go on reacting.", "rev-vdW-DF2": 448.0, "r²SCAN+rVV10": 523.0, "optB88-vdW": 473.0, "RPBE": 398.0}, {"member": "RhCp(CO)2", "note": "No temperature can be given in rev-vdW-DF2, r²SCAN+rVV10, optB88-vdW and RPBE. The precursor's carbon has no sink in the model's main runs, so any that stays shuts the face, and limits the growth by assumption. A lack of deposition by the precursor alone, or a window's upper end, is therefore no sign that it's stable. In the other limit, if its carbon can also become graphite with no barrier, which may be too easy, the precursor alone first goes on depositing at 475 °C in rev-vdW-DF2. Only bare C atoms and chains become graphite, so any other fragments can jam the face, and delay that by over 100 K."}, {"member": "RhF6", "note": "None up to 923 K in rev-vdW-DF2, r²SCAN+rVV10, optB88-vdW and RPBE. AlF3 or RhF5 leaves as fast as its vapour pressure in the model allows at 375 °C in rev-vdW-DF2; 500 to 525 °C in r²SCAN+rVV10; 125 and 425 °C in optB88-vdW. That rate is an upper bound, and the pressure can be several powers of ten off, so any etching, onset or end of growth there is unsure. Near or below the simulated amounts of F*, DFT's layers rebuild the face or react, so their saturation is unsure, and a real face may go on reacting."}, {"member": "RhH(PF3)4", "note": "None up to 923 K in rev-vdW-DF2, optB88-vdW and RPBE. Any metal from the precursor by itself grows at this compound face's rates, though it would soon cover the face, so such growth may be false. AlF3 leaves as fast as its vapour pressure in the model allows at 375 °C in rev-vdW-DF2; 425 °C in optB88-vdW. That rate is an upper bound, and the pressure can be several powers of ten off, so any etching, onset or end of growth there is unsure.", "r²SCAN+rVV10": 473.0}, {"member": "[RhCl(CO)2]2", "note": "Any metal from the precursor by itself grows at this compound face's rates, though it would soon cover the face, so such growth may be false. The precursor's carbon has no sink in the model's main runs, so any that stays shuts the face, and limits the growth by assumption. A lack of deposition by the precursor alone, or a window's upper end, is therefore no sign that it's stable. In the other limit, if its carbon can also become graphite with no barrier, which may be too easy, the precursor alone first goes on depositing at 250 °C in rev-vdW-DF2. Only bare C atoms and chains become graphite, so any other fragments can jam the face, and delay that by over 100 K. RhCl3 (which is assumed to be as volatile as RhI3) leaves as fast as its vapour pressure in the model allows at 475 to 575 °C in rev-vdW-DF2; 550 to 650 °C in r²SCAN+rVV10; 525 to 600 °C in optB88-vdW. That rate is an upper bound, and the pressure can be several powers of ten off, so any etching, onset or end of growth there is unsure.", "rev-vdW-DF2": 523.0, "r²SCAN+rVV10": 573.0, "optB88-vdW": 548.0, "RPBE": 498.0}, {"member": "[RhCl(PF3)2]2", "note": "Any metal from the precursor by itself grows at this compound face's rates, though it would soon cover the face, so such growth may be false.", "rev-vdW-DF2": 673.0, "r²SCAN+rVV10": 748.0, "optB88-vdW": 673.0, "RPBE": 673.0}], "agreement": {"margin": 25.0, "all methods but RPBE": {"on_each_member's_sign": {"agree": 4, "disagree": 0}, "on_each_pair's_order": {"agree": 6, "disagree": 0}}, "all methods": {"on_each_member's_sign": {"agree": 4, "disagree": 0}, "on_each_pair's_order": {"agree": 6, "disagree": 0}}, "rev-vdW-DF2 against r²SCAN+rVV10": {"on_each_member's_sign": {"agree": 4, "disagree": 0}, "on_each_pair's_order": {"agree": 6, "disagree": 0}, "mean_difference": -50.0, "mean_absolute_difference_as_percent_of_the_mean_size": 9.0, "mean_absolute_difference_in_changes_between_members_as_percent_of_their_mean_size": 21.3}, "optB88-vdW against r²SCAN+rVV10": {"on_each_member's_sign": {"agree": 4, "disagree": 0}, "on_each_pair's_order": {"agree": 6, "disagree": 0}, "mean_difference": -43.8, "mean_absolute_difference_as_percent_of_the_mean_size": 7.9, "mean_absolute_difference_in_changes_between_members_as_percent_of_their_mean_size": 14.9}, "RPBE against r²SCAN+rVV10": {"on_each_member's_sign": {"agree": 4, "disagree": 0}, "on_each_pair's_order": {"agree": 6, "disagree": 0}, "mean_difference": -75.0, "mean_absolute_difference_as_percent_of_the_mean_size": 13.5, "mean_absolute_difference_in_changes_between_members_as_percent_of_their_mean_size": 25.5}}}, {"quantity": "the lowest temperature at which one dose of the precursor by itself leaves a C atom a nm² in broken ligands, in K", "methods_and_checks": ["Our own mean-field simulations of thermal ALD on one face of the film, every 25 °C from 50 to 650 °C, with rate constants from plane-wave DFT: rev-vdW-DF2's structures and vibrations, and each functional's single points. Doses are 10 Pa of the precursor for 2 s and 100 Pa of each co-reactant for 10 s. optB88-vdW is close kin to rev-vdW-DF2, and RPBE has no dispersion, which can give a molecule a false barrier to landing. The model has only the film's own surface and buries free carbon only where a quantity says so, so it can miss the decomposition that ends a real window. It assumes that by-products never return, so that an uphill cycle can run, that a dose of Si or B limits itself, and that just one layer of a compound film can react in a cycle, and mixes freely. It also assumes that H and a co-reactant's own species don't crowd the precursor's, though in DFT's layers they do. Many windows rest on that, so a note gives rev-vdW-DF2's value with shared crowding where it differs. Each cycle has its own list of steps, whose choice can change a carbon-bearing precursor's growth hundreds of times, and decide whether there is any. A full layer can jam, since a step's products need their whole size in it, which can give a false lack of growth. Growth can be very sensitive to those sizes: making one residue 7% smaller cut one cycle's a hundredfold, and giving fragments that differ only in H their own sizes, in place of one, moved some onsets by over 200 K, in several functionals alike. Growth counts as the film's where it's near its composition, the precursor doesn't go on depositing with its residues, and no one foreign solid stays favoured, with over one atom a nm² of its foreign elements on the face, through all the doses (in unlimited growth, the precursor's) of the last cycle, or of most of the last ones where they swing. One usually is after some dose, so a real film may be impure. Growth doesn't count as self-limited where a longer dose of the precursor, or of a co-reactant with Al or Zn, was found to raise the deposit steeply, to several layers. All four functionals put every checked deposition from a halide, a carbonyl or RuO4 too far uphill, by about half of its enthalpy's mean size, so a lack of growth, or etching, may be false even where they agree. This model missed our pass mark against published processes (70% of each outcome right, and temperatures within 50 K, better than guessing their median and 75% in order). So did an earlier version, whose cases guided its changes. It ran at its own doses, on flat faces, and is fitted to no case, but wasn't built blind to any. Growth counted, self-limited or not, at any temperature that the paper tried, unless one foreign solid stayed favoured. The figures are rev-vdW-DF2's. Its new cases are too few for a pass. Of 6 processes that grew the metal, it grew it in 3, but all of those are just old cases with one more dose. In 6 that grew an oxide or a nitride, it grew no metal, but nothing else either. For 7 precursors, its temperatures of decomposition were a mean 219 K from the published ones (42% of the absolute temperature; +162 K with its sign), or 120 K (23%; +40 K) if their carbon can become graphite, against 85 K for guessing their median. Many of the published ones are only upper bounds, and one is disputed. On the old cases, which are no test of the changes, it grew the metal in 19 of the 24 that did (RPBE in 4, and rev-vdW-DF2 in 2 if every adsorbate crowds every other), and wrongly in 3 of the 11 that didn't. It was off by 78 K (16%; +58 K) in 18 lowest reported temperatures of growth, against 47 K for guessing, and by 267 K (50%; +255 K) in 8 of decomposition, or 126 K (24%; +37 K) with graphite, against 86 K. Temperatures outside 50 to 650 °C count as those ends, and without graphite 9 of the 15 precursors didn't decompose below 650 °C. Most of the processes that grew the metal burn the ligands of Ru, Rh or Ir, and none confirms the model's growth from a chloride, or of a silicide or an aluminide. The model also missed our pass mark on published processes for Co, Cu, Ni, Pt, W and four nitrides, with no silicide or aluminide among them. They were listed beforehand, but the model was then changed after runs on closely related cycles, and a few weren't calculated. In rev-vdW-DF2 it grew the metal in 13 of 15 that did (7 if every adsorbate crowds every other, and 4 in RPBE), though two of those were only a Cu precursor's own decomposition. The count stayed at 13 until more of nitrogen's steps were added, which made it 14, but that came after these results had been seen, so the gain is no test. It grew the metal in just 2 of 12 more that had been set aside as poorer tests. It grew a conducting nitride in 2 of 10 that did, and only from 450 °C. Of 28 that gave an oxide, another nitride or nothing, it wrongly grew the conductor in 11 (4 with that crowding), and nothing in 14. With O₂ or O₃ as the only co-reactant, all 12 processes of Co, Cu, Ni and W really gave oxides, but it gave the metal in 7. It was off by a mean 122 K (23% of the absolute temperature; +89 K with its sign) in 11 lowest reported temperatures of growth, most of all on the nitrides, against 79 K for guessing their median. In 11 temperatures of decomposition, many only bounds and none on Cu or Ni, it was off by 264 K (51%; +264 K), or 135 K (26%; +84 K) with graphite, against 66 K. Those figures count as 650 °C the 2 that didn't grow below that, and the 7 that didn't decompose (1 with graphite)."], "members": [{"member": "Rh(C2H4)2Cp", "note": "None up to 923 K in RPBE. Perhaps lower in rev-vdW-DF2, r²SCAN+rVV10 and optB88-vdW. The precursor's carbon has no sink in the model's main runs, so any that stays shuts the face, and limits the growth by assumption. A lack of deposition by the precursor alone, or a window's upper end, is therefore no sign that it's stable. In the other limit, if its carbon can also become graphite with no barrier, which may be too easy, the precursor alone first goes on depositing at 425 °C in rev-vdW-DF2. Only bare C atoms and chains become graphite, so any other fragments can jam the face, and delay that by over 100 K.", "rev-vdW-DF2": 323.0, "r²SCAN+rVV10": 323.0, "optB88-vdW": 323.0}, {"member": "Rh(CH2CHCH2)(CO)2", "note": "With shared crowding, 423 K. The precursor's carbon has no sink in the model's main runs, so any that stays shuts the face, and limits the growth by assumption. A lack of deposition by the precursor alone, or a window's upper end, is therefore no sign that it's stable. In the other limit, if its carbon can also become graphite with no barrier, which may be too easy, the precursor alone first goes on depositing at 375 °C in rev-vdW-DF2. Only bare C atoms and chains become graphite, so any other fragments can jam the face, and delay that by over 100 K.", "rev-vdW-DF2": 398.0, "r²SCAN+rVV10": 348.0, "optB88-vdW": 423.0, "RPBE": 398.0}, {"member": "Rh(CH2CHCH2)3", "note": "None up to 923 K in RPBE. Perhaps lower in rev-vdW-DF2, r²SCAN+rVV10 and optB88-vdW. The precursor's carbon has no sink in the model's main runs, so any that stays shuts the face, and limits the growth by assumption. A lack of deposition by the precursor alone, or a window's upper end, is therefore no sign that it's stable. In the other limit, if its carbon can also become graphite with no barrier, which may be too easy, the precursor alone first goes on depositing at 325 °C in rev-vdW-DF2. Only bare C atoms and chains become graphite, so any other fragments can jam the face, and delay that by over 100 K.", "rev-vdW-DF2": 323.0, "r²SCAN+rVV10": 323.0, "optB88-vdW": 323.0}, {"member": "Rh(Me-amd)(CO)2", "note": "With shared crowding, 323 K. Any metal from the precursor by itself grows at this compound face's rates, though it would soon cover the face, so such growth may be false. As the precursor lands, a ligand already lets go of much of its hold on the metal, so its binding includes that, and its first barriers aren't those of the whole molecule. Whether a search finds such a form is partly chance, and can make similar precursors' binding differ by over 2 eV. The precursor's carbon has no sink in the model's main runs, so any that stays shuts the face, and limits the growth by assumption. A lack of deposition by the precursor alone, or a window's upper end, is therefore no sign that it's stable. In the other limit, if its carbon can also become graphite with no barrier, which may be too easy, the precursor alone first goes on depositing at 100 °C in rev-vdW-DF2. Only bare C atoms and chains become graphite, so any other fragments can jam the face, and delay that by over 100 K.", "rev-vdW-DF2": 448.0, "r²SCAN+rVV10": 548.0, "optB88-vdW": 398.0, "RPBE": 773.0}, {"member": "Rh(acac)(CO)2", "note": "Perhaps lower in rev-vdW-DF2, r²SCAN+rVV10, optB88-vdW and RPBE. The precursor's carbon has no sink in the model's main runs, so any that stays shuts the face, and limits the growth by assumption. A lack of deposition by the precursor alone, or a window's upper end, is therefore no sign that it's stable. In the other limit, if its carbon can also become graphite with no barrier, which may be too easy, the precursor alone still stops up to 650 °C in rev-vdW-DF2. Other residues, or fragments that don't reach bare C, can still shut the face, so that is no sign of stability either. Near or below the simulated amounts of O*, DFT's layers rebuild the face or react, so their saturation is unsure, and a real face may go on reacting.", "rev-vdW-DF2": 323.0, "r²SCAN+rVV10": 323.0, "optB88-vdW": 323.0, "RPBE": 323.0}, {"member": "Rh(acac)3", "note": "None up to 923 K in RPBE. Perhaps lower in optB88-vdW. The precursor's carbon has no sink in the model's main runs, so any that stays shuts the face, and limits the growth by assumption. A lack of deposition by the precursor alone, or a window's upper end, is therefore no sign that it's stable. In the other limit, if its carbon can also become graphite with no barrier, which may be too easy, the precursor alone still stops up to 650 °C in rev-vdW-DF2. Other residues, or fragments that don't reach bare C, can still shut the face, so that is no sign of stability either.", "rev-vdW-DF2": 348.0, "r²SCAN+rVV10": 373.0, "optB88-vdW": 323.0}, {"member": "RhCp(CO)2", "note": "With shared crowding, 498 K. The precursor's carbon has no sink in the model's main runs, so any that stays shuts the face, and limits the growth by assumption. A lack of deposition by the precursor alone, or a window's upper end, is therefore no sign that it's stable. In the other limit, if its carbon can also become graphite with no barrier, which may be too easy, the precursor alone first goes on depositing at 475 °C in rev-vdW-DF2. Only bare C atoms and chains become graphite, so any other fragments can jam the face, and delay that by over 100 K.", "rev-vdW-DF2": 423.0, "r²SCAN+rVV10": 398.0, "optB88-vdW": 473.0, "RPBE": 523.0}, {"member": "[RhCl(CO)2]2", "note": "None up to 923 K in rev-vdW-DF2, r²SCAN+rVV10, optB88-vdW and RPBE. Any metal from the precursor by itself grows at this compound face's rates, though it would soon cover the face, so such growth may be false. The precursor's carbon has no sink in the model's main runs, so any that stays shuts the face, and limits the growth by assumption. A lack of deposition by the precursor alone, or a window's upper end, is therefore no sign that it's stable. In the other limit, if its carbon can also become graphite with no barrier, which may be too easy, the precursor alone first goes on depositing at 250 °C in rev-vdW-DF2. Only bare C atoms and chains become graphite, so any other fragments can jam the face, and delay that by over 100 K. RhCl3 (which is assumed to be as volatile as RhI3) leaves as fast as its vapour pressure in the model allows at 475 to 575 °C in rev-vdW-DF2; 550 to 650 °C in r²SCAN+rVV10; 525 to 600 °C in optB88-vdW. That rate is an upper bound, and the pressure can be several powers of ten off, so any etching, onset or end of growth there is unsure."}], "agreement": {"margin": 25.0, "all methods but RPBE": {"on_each_member's_sign": {"agree": 7, "disagree": 0}, "on_each_pair's_order": {"agree": 7, "disagree": 1, "too_close_to_tell": 13}}, "all methods": {"on_each_member's_sign": {"agree": 7, "disagree": 0}, "on_each_pair's_order": {"agree": 7, "disagree": 1, "too_close_to_tell": 13}}, "r²SCAN+rVV10 against rev-vdW-DF2": {"on_each_member's_sign": {"agree": 7, "disagree": 0}, "on_each_pair's_order": {"agree": 8, "disagree": 0, "too_close_to_tell": 13}, "mean_difference": 7.14, "mean_absolute_difference_as_percent_of_the_mean_size": 7.7, "mean_absolute_difference_in_changes_between_members_as_percent_of_their_mean_size": 84.6}, "optB88-vdW against rev-vdW-DF2": {"on_each_member's_sign": {"agree": 7, "disagree": 0}, "on_each_pair's_order": {"agree": 12, "disagree": 0, "too_close_to_tell": 9}, "mean_difference": 0.0, "mean_absolute_difference_as_percent_of_the_mean_size": 5.8, "mean_absolute_difference_in_changes_between_members_as_percent_of_their_mean_size": 61.5}, "RPBE against rev-vdW-DF2": {"on_each_member's_sign": {"agree": 4, "disagree": 0}, "on_each_pair's_order": {"agree": 4, "disagree": 0, "too_close_to_tell": 2}, "mean_difference": 106.0, "mean_absolute_difference_as_percent_of_the_mean_size": 26.7, "mean_absolute_difference_in_changes_between_members_as_percent_of_their_mean_size": 268.7}}}, {"quantity": "the lowest temperature at which the precursor by itself goes on depositing if its carbon can also become graphite with no barrier, in K", "methods_and_checks": ["Our own mean-field simulations of thermal ALD on one face of the film, every 25 °C from 50 to 650 °C, with rate constants from plane-wave DFT: rev-vdW-DF2's structures and vibrations, and each functional's single points. Doses are 10 Pa of the precursor for 2 s and 100 Pa of each co-reactant for 10 s. optB88-vdW is close kin to rev-vdW-DF2, and RPBE has no dispersion, which can give a molecule a false barrier to landing. The model has only the film's own surface and buries free carbon only where a quantity says so, so it can miss the decomposition that ends a real window. It assumes that by-products never return, so that an uphill cycle can run, that a dose of Si or B limits itself, and that just one layer of a compound film can react in a cycle, and mixes freely. It also assumes that H and a co-reactant's own species don't crowd the precursor's, though in DFT's layers they do. Many windows rest on that, so a note gives rev-vdW-DF2's value with shared crowding where it differs. Each cycle has its own list of steps, whose choice can change a carbon-bearing precursor's growth hundreds of times, and decide whether there is any. A full layer can jam, since a step's products need their whole size in it, which can give a false lack of growth. Growth can be very sensitive to those sizes: making one residue 7% smaller cut one cycle's a hundredfold, and giving fragments that differ only in H their own sizes, in place of one, moved some onsets by over 200 K, in several functionals alike. Growth counts as the film's where it's near its composition, the precursor doesn't go on depositing with its residues, and no one foreign solid stays favoured, with over one atom a nm² of its foreign elements on the face, through all the doses (in unlimited growth, the precursor's) of the last cycle, or of most of the last ones where they swing. One usually is after some dose, so a real film may be impure. Growth doesn't count as self-limited where a longer dose of the precursor, or of a co-reactant with Al or Zn, was found to raise the deposit steeply, to several layers. All four functionals put every checked deposition from a halide, a carbonyl or RuO4 too far uphill, by about half of its enthalpy's mean size, so a lack of growth, or etching, may be false even where they agree. This model missed our pass mark against published processes (70% of each outcome right, and temperatures within 50 K, better than guessing their median and 75% in order). So did an earlier version, whose cases guided its changes. It ran at its own doses, on flat faces, and is fitted to no case, but wasn't built blind to any. Growth counted, self-limited or not, at any temperature that the paper tried, unless one foreign solid stayed favoured. The figures are rev-vdW-DF2's. Its new cases are too few for a pass. Of 6 processes that grew the metal, it grew it in 3, but all of those are just old cases with one more dose. In 6 that grew an oxide or a nitride, it grew no metal, but nothing else either. For 7 precursors, its temperatures of decomposition were a mean 219 K from the published ones (42% of the absolute temperature; +162 K with its sign), or 120 K (23%; +40 K) if their carbon can become graphite, against 85 K for guessing their median. Many of the published ones are only upper bounds, and one is disputed. On the old cases, which are no test of the changes, it grew the metal in 19 of the 24 that did (RPBE in 4, and rev-vdW-DF2 in 2 if every adsorbate crowds every other), and wrongly in 3 of the 11 that didn't. It was off by 78 K (16%; +58 K) in 18 lowest reported temperatures of growth, against 47 K for guessing, and by 267 K (50%; +255 K) in 8 of decomposition, or 126 K (24%; +37 K) with graphite, against 86 K. Temperatures outside 50 to 650 °C count as those ends, and without graphite 9 of the 15 precursors didn't decompose below 650 °C. Most of the processes that grew the metal burn the ligands of Ru, Rh or Ir, and none confirms the model's growth from a chloride, or of a silicide or an aluminide. The model also missed our pass mark on published processes for Co, Cu, Ni, Pt, W and four nitrides, with no silicide or aluminide among them. They were listed beforehand, but the model was then changed after runs on closely related cycles, and a few weren't calculated. In rev-vdW-DF2 it grew the metal in 13 of 15 that did (7 if every adsorbate crowds every other, and 4 in RPBE), though two of those were only a Cu precursor's own decomposition. The count stayed at 13 until more of nitrogen's steps were added, which made it 14, but that came after these results had been seen, so the gain is no test. It grew the metal in just 2 of 12 more that had been set aside as poorer tests. It grew a conducting nitride in 2 of 10 that did, and only from 450 °C. Of 28 that gave an oxide, another nitride or nothing, it wrongly grew the conductor in 11 (4 with that crowding), and nothing in 14. With O₂ or O₃ as the only co-reactant, all 12 processes of Co, Cu, Ni and W really gave oxides, but it gave the metal in 7. It was off by a mean 122 K (23% of the absolute temperature; +89 K with its sign) in 11 lowest reported temperatures of growth, most of all on the nitrides, against 79 K for guessing their median. In 11 temperatures of decomposition, many only bounds and none on Cu or Ni, it was off by 264 K (51%; +264 K), or 135 K (26%; +84 K) with graphite, against 66 K. Those figures count as 650 °C the 2 that didn't grow below that, and the 7 that didn't decompose (1 with graphite)."], "members": [{"member": "Rh(C2H4)2Cp", "note": "No temperature can be given in RPBE. The precursor's carbon has no sink in the model's main runs, so any that stays shuts the face, and limits the growth by assumption. A lack of deposition by the precursor alone, or a window's upper end, is therefore no sign that it's stable. In the other limit, if its carbon can also become graphite with no barrier, which may be too easy, the precursor alone first goes on depositing at 425 °C in rev-vdW-DF2. Only bare C atoms and chains become graphite, so any other fragments can jam the face, and delay that by over 100 K.", "rev-vdW-DF2": 698.0, "r²SCAN+rVV10": 723.0, "optB88-vdW": 723.0}, {"member": "Rh(CH2CHCH2)(CO)2", "note": "With shared crowding, 623 K. The precursor's carbon has no sink in the model's main runs, so any that stays shuts the face, and limits the growth by assumption. A lack of deposition by the precursor alone, or a window's upper end, is therefore no sign that it's stable. In the other limit, if its carbon can also become graphite with no barrier, which may be too easy, the precursor alone first goes on depositing at 375 °C in rev-vdW-DF2. Only bare C atoms and chains become graphite, so any other fragments can jam the face, and delay that by over 100 K.", "rev-vdW-DF2": 648.0, "r²SCAN+rVV10": 723.0, "optB88-vdW": 648.0, "RPBE": 623.0}, {"member": "Rh(CH2CHCH2)3", "note": "No temperature can be given in RPBE. With shared crowding, 573 K. The precursor's carbon has no sink in the model's main runs, so any that stays shuts the face, and limits the growth by assumption. A lack of deposition by the precursor alone, or a window's upper end, is therefore no sign that it's stable. In the other limit, if its carbon can also become graphite with no barrier, which may be too easy, the precursor alone first goes on depositing at 325 °C in rev-vdW-DF2. Only bare C atoms and chains become graphite, so any other fragments can jam the face, and delay that by over 100 K.", "rev-vdW-DF2": 598.0, "r²SCAN+rVV10": 648.0, "optB88-vdW": 573.0}, {"member": "Rh(Me-amd)(CO)2", "note": "Any metal from the precursor by itself grows at this compound face's rates, though it would soon cover the face, so such growth may be false. As the precursor lands, a ligand already lets go of much of its hold on the metal, so its binding includes that, and its first barriers aren't those of the whole molecule. Whether a search finds such a form is partly chance, and can make similar precursors' binding differ by over 2 eV. The precursor's carbon has no sink in the model's main runs, so any that stays shuts the face, and limits the growth by assumption. A lack of deposition by the precursor alone, or a window's upper end, is therefore no sign that it's stable. In the other limit, if its carbon can also become graphite with no barrier, which may be too easy, the precursor alone first goes on depositing at 100 °C in rev-vdW-DF2. Only bare C atoms and chains become graphite, so any other fragments can jam the face, and delay that by over 100 K.", "rev-vdW-DF2": 373.0, "r²SCAN+rVV10": 373.0, "optB88-vdW": 348.0, "RPBE": 348.0}, {"member": "Rh(acac)(CO)2", "note": "No temperature can be given in rev-vdW-DF2, r²SCAN+rVV10, optB88-vdW and RPBE. The precursor's carbon has no sink in the model's main runs, so any that stays shuts the face, and limits the growth by assumption. A lack of deposition by the precursor alone, or a window's upper end, is therefore no sign that it's stable. In the other limit, if its carbon can also become graphite with no barrier, which may be too easy, the precursor alone still stops up to 650 °C in rev-vdW-DF2. Other residues, or fragments that don't reach bare C, can still shut the face, so that is no sign of stability either. Near or below the simulated amounts of O*, DFT's layers rebuild the face or react, so their saturation is unsure, and a real face may go on reacting."}, {"member": "Rh(acac)3", "note": "No temperature can be given in rev-vdW-DF2, r²SCAN+rVV10, optB88-vdW and RPBE. The precursor's carbon has no sink in the model's main runs, so any that stays shuts the face, and limits the growth by assumption. A lack of deposition by the precursor alone, or a window's upper end, is therefore no sign that it's stable. In the other limit, if its carbon can also become graphite with no barrier, which may be too easy, the precursor alone still stops up to 650 °C in rev-vdW-DF2. Other residues, or fragments that don't reach bare C, can still shut the face, so that is no sign of stability either."}, {"member": "RhCp(CO)2", "note": "With shared crowding, 773 K. The precursor's carbon has no sink in the model's main runs, so any that stays shuts the face, and limits the growth by assumption. A lack of deposition by the precursor alone, or a window's upper end, is therefore no sign that it's stable. In the other limit, if its carbon can also become graphite with no barrier, which may be too easy, the precursor alone first goes on depositing at 475 °C in rev-vdW-DF2. Only bare C atoms and chains become graphite, so any other fragments can jam the face, and delay that by over 100 K.", "rev-vdW-DF2": 748.0, "r²SCAN+rVV10": 748.0, "optB88-vdW": 773.0, "RPBE": 723.0}, {"member": "[RhCl(CO)2]2", "note": "Any metal from the precursor by itself grows at this compound face's rates, though it would soon cover the face, so such growth may be false. The precursor's carbon has no sink in the model's main runs, so any that stays shuts the face, and limits the growth by assumption. A lack of deposition by the precursor alone, or a window's upper end, is therefore no sign that it's stable. In the other limit, if its carbon can also become graphite with no barrier, which may be too easy, the precursor alone first goes on depositing at 250 °C in rev-vdW-DF2. Only bare C atoms and chains become graphite, so any other fragments can jam the face, and delay that by over 100 K. RhCl3 (which is assumed to be as volatile as RhI3) leaves as fast as its vapour pressure in the model allows at 475 to 575 °C in rev-vdW-DF2; 550 to 650 °C in r²SCAN+rVV10; 525 to 600 °C in optB88-vdW. That rate is an upper bound, and the pressure can be several powers of ten off, so any etching, onset or end of growth there is unsure.", "rev-vdW-DF2": 523.0, "r²SCAN+rVV10": 573.0, "optB88-vdW": 548.0, "RPBE": 498.0}], "agreement": {"margin": 25.0, "all methods but RPBE": {"on_each_member's_sign": {"agree": 6, "disagree": 0}, "on_each_pair's_order": {"agree": 11, "disagree": 0, "too_close_to_tell": 4}}, "all methods": {"on_each_member's_sign": {"agree": 6, "disagree": 0}, "on_each_pair's_order": {"agree": 11, "disagree": 0, "too_close_to_tell": 4}}, "r²SCAN+rVV10 against rev-vdW-DF2": {"on_each_member's_sign": {"agree": 6, "disagree": 0}, "on_each_pair's_order": {"agree": 12, "disagree": 0, "too_close_to_tell": 3}, "mean_difference": 33.3, "mean_absolute_difference_as_percent_of_the_mean_size": 5.6, "mean_absolute_difference_in_changes_between_members_as_percent_of_their_mean_size": 22.4}, "optB88-vdW against rev-vdW-DF2": {"on_each_member's_sign": {"agree": 6, "disagree": 0}, "on_each_pair's_order": {"agree": 14, "disagree": 0, "too_close_to_tell": 1}, "mean_difference": 4.17, "mean_absolute_difference_as_percent_of_the_mean_size": 3.5, "mean_absolute_difference_in_changes_between_members_as_percent_of_their_mean_size": 17.3}, "RPBE against rev-vdW-DF2": {"on_each_member's_sign": {"agree": 4, "disagree": 0}, "on_each_pair's_order": {"agree": 6, "disagree": 0}, "mean_difference": -25.0, "mean_absolute_difference_as_percent_of_the_mean_size": 4.4, "mean_absolute_difference_in_changes_between_members_as_percent_of_their_mean_size": 0.0}}}, {"quantity": "the width of the film's window of self-limited growth up to 400 °C, in K (25 for each temperature in it)", "methods_and_checks": ["Our own mean-field simulations of thermal ALD on one face of the film, every 25 °C from 50 to 650 °C, with rate constants from plane-wave DFT: rev-vdW-DF2's structures and vibrations, and each functional's single points. Doses are 10 Pa of the precursor for 2 s and 100 Pa of each co-reactant for 10 s. optB88-vdW is close kin to rev-vdW-DF2, and RPBE has no dispersion, which can give a molecule a false barrier to landing. The model has only the film's own surface and buries free carbon only where a quantity says so, so it can miss the decomposition that ends a real window. It assumes that by-products never return, so that an uphill cycle can run, that a dose of Si or B limits itself, and that just one layer of a compound film can react in a cycle, and mixes freely. It also assumes that H and a co-reactant's own species don't crowd the precursor's, though in DFT's layers they do. Many windows rest on that, so a note gives rev-vdW-DF2's value with shared crowding where it differs. Each cycle has its own list of steps, whose choice can change a carbon-bearing precursor's growth hundreds of times, and decide whether there is any. A full layer can jam, since a step's products need their whole size in it, which can give a false lack of growth. Growth can be very sensitive to those sizes: making one residue 7% smaller cut one cycle's a hundredfold, and giving fragments that differ only in H their own sizes, in place of one, moved some onsets by over 200 K, in several functionals alike. Growth counts as the film's where it's near its composition, the precursor doesn't go on depositing with its residues, and no one foreign solid stays favoured, with over one atom a nm² of its foreign elements on the face, through all the doses (in unlimited growth, the precursor's) of the last cycle, or of most of the last ones where they swing. One usually is after some dose, so a real film may be impure. Growth doesn't count as self-limited where a longer dose of the precursor, or of a co-reactant with Al or Zn, was found to raise the deposit steeply, to several layers. All four functionals put every checked deposition from a halide, a carbonyl or RuO4 too far uphill, by about half of its enthalpy's mean size, so a lack of growth, or etching, may be false even where they agree. This model missed our pass mark against published processes (70% of each outcome right, and temperatures within 50 K, better than guessing their median and 75% in order). So did an earlier version, whose cases guided its changes. It ran at its own doses, on flat faces, and is fitted to no case, but wasn't built blind to any. Growth counted, self-limited or not, at any temperature that the paper tried, unless one foreign solid stayed favoured. The figures are rev-vdW-DF2's. Its new cases are too few for a pass. Of 6 processes that grew the metal, it grew it in 3, but all of those are just old cases with one more dose. In 6 that grew an oxide or a nitride, it grew no metal, but nothing else either. For 7 precursors, its temperatures of decomposition were a mean 219 K from the published ones (42% of the absolute temperature; +162 K with its sign), or 120 K (23%; +40 K) if their carbon can become graphite, against 85 K for guessing their median. Many of the published ones are only upper bounds, and one is disputed. On the old cases, which are no test of the changes, it grew the metal in 19 of the 24 that did (RPBE in 4, and rev-vdW-DF2 in 2 if every adsorbate crowds every other), and wrongly in 3 of the 11 that didn't. It was off by 78 K (16%; +58 K) in 18 lowest reported temperatures of growth, against 47 K for guessing, and by 267 K (50%; +255 K) in 8 of decomposition, or 126 K (24%; +37 K) with graphite, against 86 K. Temperatures outside 50 to 650 °C count as those ends, and without graphite 9 of the 15 precursors didn't decompose below 650 °C. Most of the processes that grew the metal burn the ligands of Ru, Rh or Ir, and none confirms the model's growth from a chloride, or of a silicide or an aluminide. The model also missed our pass mark on published processes for Co, Cu, Ni, Pt, W and four nitrides, with no silicide or aluminide among them. They were listed beforehand, but the model was then changed after runs on closely related cycles, and a few weren't calculated. In rev-vdW-DF2 it grew the metal in 13 of 15 that did (7 if every adsorbate crowds every other, and 4 in RPBE), though two of those were only a Cu precursor's own decomposition. The count stayed at 13 until more of nitrogen's steps were added, which made it 14, but that came after these results had been seen, so the gain is no test. It grew the metal in just 2 of 12 more that had been set aside as poorer tests. It grew a conducting nitride in 2 of 10 that did, and only from 450 °C. Of 28 that gave an oxide, another nitride or nothing, it wrongly grew the conductor in 11 (4 with that crowding), and nothing in 14. With O₂ or O₃ as the only co-reactant, all 12 processes of Co, Cu, Ni and W really gave oxides, but it gave the metal in 7. It was off by a mean 122 K (23% of the absolute temperature; +89 K with its sign) in 11 lowest reported temperatures of growth, most of all on the nitrides, against 79 K for guessing their median. In 11 temperatures of decomposition, many only bounds and none on Cu or Ni, it was off by 264 K (51%; +264 K), or 135 K (26%; +84 K) with graphite, against 66 K. Those figures count as 650 °C the 2 that didn't grow below that, and the 7 that didn't decompose (1 with graphite)."], "members": [{"member": "Rh(C2H4)2Cp", "note": "The precursor's carbon has no sink in the model's main runs, so any that stays shuts the face, and limits the growth by assumption. A lack of deposition by the precursor alone, or a window's upper end, is therefore no sign that it's stable. In the other limit, if its carbon can also become graphite with no barrier, which may be too easy, the precursor alone first goes on depositing at 425 °C in rev-vdW-DF2. Only bare C atoms and chains become graphite, so any other fragments can jam the face, and delay that by over 100 K.", "rev-vdW-DF2": 0.0, "r²SCAN+rVV10": 0.0, "optB88-vdW": 0.0, "RPBE": 0.0}, {"member": "Rh(CH2CHCH2)(CO)2", "note": "The precursor's carbon has no sink in the model's main runs, so any that stays shuts the face, and limits the growth by assumption. A lack of deposition by the precursor alone, or a window's upper end, is therefore no sign that it's stable. In the other limit, if its carbon can also become graphite with no barrier, which may be too easy, the precursor alone first goes on depositing at 375 °C in rev-vdW-DF2. Only bare C atoms and chains become graphite, so any other fragments can jam the face, and delay that by over 100 K. At 225 °C in r²SCAN+rVV10 the cycles don't settle, but swing, and their mean is given. Such swings need the model's uniform layer, and may not be real. In rev-vdW-DF2 at 175 to 400 °C a dose converts or removes nearly all of the main solid in the one layer within reach, so with a deeper reach it might go on.", "rev-vdW-DF2": 0.0, "r²SCAN+rVV10": 0.0, "optB88-vdW": 0.0, "RPBE": 0.0}, {"member": "Rh(CH2CHCH2)3", "note": "The precursor's carbon has no sink in the model's main runs, so any that stays shuts the face, and limits the growth by assumption. A lack of deposition by the precursor alone, or a window's upper end, is therefore no sign that it's stable. In the other limit, if its carbon can also become graphite with no barrier, which may be too easy, the precursor alone first goes on depositing at 325 °C in rev-vdW-DF2. Only bare C atoms and chains become graphite, so any other fragments can jam the face, and delay that by over 100 K.", "rev-vdW-DF2": 0.0, "r²SCAN+rVV10": 0.0, "optB88-vdW": 0.0, "RPBE": 0.0}, {"member": "Rh(Me-amd)(CO)2", "note": "Any metal from the precursor by itself grows at this compound face's rates, though it would soon cover the face, so such growth may be false. As the precursor lands, a ligand already lets go of much of its hold on the metal, so its binding includes that, and its first barriers aren't those of the whole molecule. Whether a search finds such a form is partly chance, and can make similar precursors' binding differ by over 2 eV. The precursor's carbon has no sink in the model's main runs, so any that stays shuts the face, and limits the growth by assumption. A lack of deposition by the precursor alone, or a window's upper end, is therefore no sign that it's stable. In the other limit, if its carbon can also become graphite with no barrier, which may be too easy, the precursor alone first goes on depositing at 100 °C in rev-vdW-DF2. Only bare C atoms and chains become graphite, so any other fragments can jam the face, and delay that by over 100 K.", "rev-vdW-DF2": 0.0, "r²SCAN+rVV10": 0.0, "optB88-vdW": 0.0, "RPBE": 0.0}, {"member": "Rh(acac)(CO)2", "note": "The precursor's carbon has no sink in the model's main runs, so any that stays shuts the face, and limits the growth by assumption. A lack of deposition by the precursor alone, or a window's upper end, is therefore no sign that it's stable. In the other limit, if its carbon can also become graphite with no barrier, which may be too easy, the precursor alone still stops up to 650 °C in rev-vdW-DF2. Other residues, or fragments that don't reach bare C, can still shut the face, so that is no sign of stability either. In rev-vdW-DF2 at 325 and 400 °C a dose converts or removes nearly all of the main solid in the one layer within reach, so with a deeper reach it might go on. Near or below the simulated amounts of O*, DFT's layers rebuild the face or react, so their saturation is unsure, and a real face may go on reacting.", "rev-vdW-DF2": 0.0, "r²SCAN+rVV10": 0.0, "optB88-vdW": 0.0, "RPBE": 0.0}, {"member": "Rh(acac)3", "note": "The precursor's carbon has no sink in the model's main runs, so any that stays shuts the face, and limits the growth by assumption. A lack of deposition by the precursor alone, or a window's upper end, is therefore no sign that it's stable. In the other limit, if its carbon can also become graphite with no barrier, which may be too easy, the precursor alone still stops up to 650 °C in rev-vdW-DF2. Other residues, or fragments that don't reach bare C, can still shut the face, so that is no sign of stability either.", "rev-vdW-DF2": 0.0, "r²SCAN+rVV10": 0.0, "optB88-vdW": 0.0, "RPBE": 0.0}, {"member": "RhCl3", "note": "Any metal from the precursor by itself grows at this compound face's rates, though it would soon cover the face, so such growth may be false. AlCl or AlCl3 leaves as fast as its vapour pressure in the model allows at 175 °C in rev-vdW-DF2; 50 to 75 and 150 to 175 °C in optB88-vdW. That rate is an upper bound, and the pressure can be several powers of ten off, so any etching, onset or end of growth there is unsure. In rev-vdW-DF2, if it is as volatile as RhI3, RhCl3's dose is over 10,000 times its vapour pressure at 50 to 575 °C, so it would probably just condense there. The model doesn't let it, so any growth there may be false. At 75 to 100 °C in rev-vdW-DF2; 75 and 150 °C in optB88-vdW; 75 °C in RPBE the cycles don't settle, but swing, and their mean is given. Such swings need the model's uniform layer, and may not be real. In rev-vdW-DF2 at 100 to 125 and 250 °C a dose converts or removes nearly all of the main solid in the one layer within reach, so with a deeper reach it might go on. Near or below the simulated amounts of Cl*, DFT's layers rebuild the face or react, so their saturation is unsure, and a real face may go on reacting.", "rev-vdW-DF2": 0.0, "r²SCAN+rVV10": 0.0, "optB88-vdW": 0.0, "RPBE": 0.0}, {"member": "RhCp(CO)2", "note": "The precursor's carbon has no sink in the model's main runs, so any that stays shuts the face, and limits the growth by assumption. A lack of deposition by the precursor alone, or a window's upper end, is therefore no sign that it's stable. In the other limit, if its carbon can also become graphite with no barrier, which may be too easy, the precursor alone first goes on depositing at 475 °C in rev-vdW-DF2. Only bare C atoms and chains become graphite, so any other fragments can jam the face, and delay that by over 100 K. In rev-vdW-DF2 at 125 to 400 °C a dose converts or removes nearly all of the main solid in the one layer within reach, so with a deeper reach it might go on.", "rev-vdW-DF2": 0.0, "r²SCAN+rVV10": 0.0, "optB88-vdW": 0.0, "RPBE": 0.0}, {"member": "RhF6", "note": "No calculated solid limits how fast AlHF2 can leave, so that volatility is assumed. AlF or AlF3 or RhF5 leaves as fast as its vapour pressure in the model allows at 275 and 375 to 500 °C in rev-vdW-DF2; 500 to 650 °C in r²SCAN+rVV10; 125, 250 and 400 to 550 °C in optB88-vdW; 150 to 225 °C in RPBE. That rate is an upper bound, and the pressure can be several powers of ten off, so any etching, onset or end of growth there is unsure. At 175 °C in RPBE the cycles don't settle, but swing, and their mean is given. Such swings need the model's uniform layer, and may not be real. In rev-vdW-DF2 at 375 to 400 °C a dose converts or removes nearly all of the main solid in the one layer within reach, so with a deeper reach it might go on. Near or below the simulated amounts of AlF* and F*, DFT's layers rebuild the face or react, so their saturation is unsure, and a real face may go on reacting.", "rev-vdW-DF2": 0.0, "r²SCAN+rVV10": 0.0, "optB88-vdW": 0.0, "RPBE": 0.0}, {"member": "RhH(PF3)4", "note": "Any metal from the precursor by itself grows at this compound face's rates, though it would soon cover the face, so such growth may be false. AlF or AlF3 leaves as fast as its vapour pressure in the model allows at 275 and 375 °C in rev-vdW-DF2; 425 °C in optB88-vdW. That rate is an upper bound, and the pressure can be several powers of ten off, so any etching, onset or end of growth there is unsure. Near or below the simulated amounts of AlF*, DFT's layers rebuild the face or react, so their saturation is unsure, and a real face may go on reacting.", "rev-vdW-DF2": 0.0, "r²SCAN+rVV10": 0.0, "optB88-vdW": 0.0, "RPBE": 0.0}, {"member": "[RhCl(CO)2]2", "note": "Any metal from the precursor by itself grows at this compound face's rates, though it would soon cover the face, so such growth may be false. The precursor's carbon has no sink in the model's main runs, so any that stays shuts the face, and limits the growth by assumption. A lack of deposition by the precursor alone, or a window's upper end, is therefore no sign that it's stable. In the other limit, if its carbon can also become graphite with no barrier, which may be too easy, the precursor alone first goes on depositing at 250 °C in rev-vdW-DF2. Only bare C atoms and chains become graphite, so any other fragments can jam the face, and delay that by over 100 K. AlCl3 or RhCl3 (which is assumed to be as volatile as RhI3) leaves as fast as its vapour pressure in the model allows at 475 to 575 °C in rev-vdW-DF2; 550 to 650 °C in r²SCAN+rVV10; 50 and 525 to 600 °C in optB88-vdW. That rate is an upper bound, and the pressure can be several powers of ten off, so any etching, onset or end of growth there is unsure. At 50 °C in rev-vdW-DF2; 100 to 175 °C in r²SCAN+rVV10; 75 to 100 °C in optB88-vdW the cycles don't settle, but swing, and their mean is given. Such swings need the model's uniform layer, and may not be real. In rev-vdW-DF2 at 150 to 400 °C a dose converts or removes nearly all of the main solid in the one layer within reach, so with a deeper reach it might go on.", "rev-vdW-DF2": 0.0, "r²SCAN+rVV10": 0.0, "optB88-vdW": 0.0, "RPBE": 0.0}, {"member": "[RhCl(PF3)2]2", "note": "Any metal from the precursor by itself grows at this compound face's rates, though it would soon cover the face, so such growth may be false. AlCl or AlF3 leaves as fast as its vapour pressure in the model allows at 400 °C in rev-vdW-DF2; 500 to 575 °C in r²SCAN+rVV10; 150 and 425 to 450 °C in optB88-vdW. That rate is an upper bound, and the pressure can be several powers of ten off, so any etching, onset or end of growth there is unsure. At 50 to 75 °C in rev-vdW-DF2; 125 to 175 °C in r²SCAN+rVV10; 50 and 100 to 125 °C in optB88-vdW; 75 °C in RPBE the cycles don't settle, but swing, and their mean is given. Such swings need the model's uniform layer, and may not be real. In rev-vdW-DF2 at 125 to 400 °C a dose converts or removes nearly all of the main solid in the one layer within reach, so with a deeper reach it might go on.", "rev-vdW-DF2": 0.0, "r²SCAN+rVV10": 0.0, "optB88-vdW": 0.0, "RPBE": 0.0}], "agreement": {"margin": 25.0, "all methods but RPBE": {"on_each_member's_sign": {"agree": 0, "disagree": 0, "too_close_to_tell": 12}, "on_each_pair's_order": {"agree": 0, "disagree": 0, "too_close_to_tell": 66}}, "all methods": {"on_each_member's_sign": {"agree": 0, "disagree": 0, "too_close_to_tell": 12}, "on_each_pair's_order": {"agree": 0, "disagree": 0, "too_close_to_tell": 66}}, "r²SCAN+rVV10 against rev-vdW-DF2": {"on_each_member's_sign": {"agree": 0, "disagree": 0, "too_close_to_tell": 12}, "on_each_pair's_order": {"agree": 0, "disagree": 0, "too_close_to_tell": 66}, "mean_difference": 0.0, "mean_absolute_difference_as_percent_of_the_mean_size": null, "mean_absolute_difference_in_changes_between_members_as_percent_of_their_mean_size": null}, "optB88-vdW against rev-vdW-DF2": {"on_each_member's_sign": {"agree": 0, "disagree": 0, "too_close_to_tell": 12}, "on_each_pair's_order": {"agree": 0, "disagree": 0, "too_close_to_tell": 66}, "mean_difference": 0.0, "mean_absolute_difference_as_percent_of_the_mean_size": null, "mean_absolute_difference_in_changes_between_members_as_percent_of_their_mean_size": null}, "RPBE against rev-vdW-DF2": {"on_each_member's_sign": {"agree": 0, "disagree": 0, "too_close_to_tell": 12}, "on_each_pair's_order": {"agree": 0, "disagree": 0, "too_close_to_tell": 66}, "mean_difference": 0.0, "mean_absolute_difference_as_percent_of_the_mean_size": null, "mean_absolute_difference_in_changes_between_members_as_percent_of_their_mean_size": null}}}]}